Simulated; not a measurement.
{"formula": "Pd4AlGe", "space_group": "Pmc2_1", "property": "Bader charges", "method": {"name": "r²SCAN, with Bader's analysis of the density", "program": "our DFT code", "known_error": "In our tests on over 100 crystals, our DFT code's and VASP's mean charges of an element differed by 0.01 e in the median, and by about 0.3 e at most, in perchlorates, where our DFT code's match a calculation with all the electrons."}, "notes": ["Sites are numbered by element in the order of the structure's list, and are given only where an element's atoms differ by 0.05 e or more.", "A Bader charge is not an oxidation state: in a salt it's usually smaller, and in an alloy it also counts how the atoms share the space.", "Our own script averages the atoms' charges, and gives any maximum of the density on a bond between two like atoms of a non-metal or metalloid to those atoms.", "Electrons between the atoms, as in an electride, count as an atom's unless the density has a maximum there."], "structure": {"cell": {"a": 4.003, "b": 7.73, "c": 5.691}, "sites": [["Pd", "2a", 0, 0.0641, 0], ["Pd", "2a", 0, 0.3124, 0.3815], ["Pd", "2b", 0.5, 0.1854, 0.6936], ["Pd", "2b", 0.5, 0.4462, 0.0823], ["Al", "2a", 0, 0.3706, 0.8137], ["Ge", "2b", 0.5, 0.137, 0.2575]], "relaxed_in": "r²SCAN", "starting_structure": "a guess, made by putting other elements into another crystal's structure, and relaxing or resizing it with learned potentials"}, "values": {"mean_charges_e": {"Pd": -0.59, "Al": 1.9, "Ge": 0.47}, "charges_of_unlike_sites_e": {"Pd1": -0.36, "Pd2": -0.74, "Pd3": -0.63, "Pd4": -0.65}, "mean_basin_volumes_Å3": {"Pd": 17.3, "Al": 6.2, "Ge": 12.8}}, "ground_state": {"method": "r²SCAN", "program": "our DFT code", "energy_above_hull_meV_per_atom": 4, "magnetic_order": "none"}, "run_times": {"this_property": ["Our DFT code, r²SCAN single point with Bader charges (12 atoms, 480 k-points): 62 s on 4 vCPUs (AMD EPYC)."]}}